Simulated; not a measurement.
{"material": "ZrBe2", "structure_type": "space group P6/mmm", "space_group": "P6/mmm (191)", "method": "Plane-wave PAW DFT, on a perfect, fully ordered crystal. r²SCAN, PBEsol and RPBE each relaxed it at 0 K within its space group, and searched its primitive cell for a lower electronic or magnetic state. Each keeps its own lattice. The main method is r²SCAN, whose lattice and moments any further method takes, with no such search. Spin–orbit coupling is left out unless it's named. The values are thermal means at 295 K over the interpolated bands' Fermi surface, of both spins. ρλ is the resistivity times the mean free path if every state has the same path, and at equal specularity and reflection a lower one usually means that walls and grain boundaries cost less. Its mean is that of the mean conductivity. The ballistic conductance is per area of the named plane. Sheets are counted in the double-zone scheme where the space group sticks bands together. A separate HSE06 run did search for a lower state, and the doubts give its result. These values have no lab check of their own.", "conventional_cell_by_method": {"r²SCAN": {"a_A": 3.8155, "c_A": 3.2484}, "PBEsol": {"a_A": 3.7912, "c_A": 3.2123}, "RPBE": {"a_A": 3.8376, "c_A": 3.2674}}, "primitive_cell_in_r²SCAN": {"vectors_A": [[3.8155, 0.0, 0.0], [-1.9078, 3.3043, 0.0], [0.0, 0.0, 3.2484]], "fractional_sites": [["Zr", 0.0, 0.0, 0.0], ["Be", 0.3333, 0.6667, 0.5], ["Be", 0.6667, 0.3333, 0.5]]}, "doubts": ["Some of these results are doubtful; see the notes after them."], "by_method": {"r²SCAN": {"rho_lambda_1e-16_ohm_m2": {"along a": 12.4, "along c": 6.8, "mean": 9.74}, "ballistic_conductance_1e15_S_m2": {"(0001)": 0.94, "(10-10)": 0.641, "(11-20)": 0.66, "(10-11)": 0.835, "mean over all planes": 0.77}, "area_of_both_spins_per_A2": 31.4, "mean_speed_1e5_m_s": 4.87, "states_per_eV_and_atom": 0.558}, "PBEsol": {"rho_lambda_1e-16_ohm_m2": {"along a": 12.6, "along c": 6.74, "mean": 9.78}, "ballistic_conductance_1e15_S_m2": {"(0001)": 0.946, "(10-10)": 0.633, "(11-20)": 0.657, "(10-11)": 0.833, "mean over all planes": 0.767}, "area_of_both_spins_per_A2": 31.3, "mean_speed_1e5_m_s": 4.35, "states_per_eV_and_atom": 0.613}, "RPBE": {"rho_lambda_1e-16_ohm_m2": {"along a": 12.8, "along c": 6.89, "mean": 9.95}, "ballistic_conductance_1e15_S_m2": {"(0001)": 0.925, "(10-10)": 0.623, "(11-20)": 0.644, "(10-11)": 0.818, "mean over all planes": 0.753}, "area_of_both_spins_per_A2": 30.7, "mean_speed_1e5_m_s": 4.38, "states_per_eV_and_atom": 0.62}, "r²SCAN with spin–orbit coupling": {"rho_lambda_1e-16_ohm_m2": {"along a": 12.5, "along c": 6.81, "mean": 9.77}, "ballistic_conductance_1e15_S_m2": {"(0001)": 0.938, "(10-10)": 0.639, "(11-20)": 0.657, "(10-11)": 0.833, "mean over all planes": 0.768}, "area_of_both_spins_per_A2": 31.3, "mean_speed_1e5_m_s": 4.86, "states_per_eV_and_atom": 0.558}, "LAK": {"rho_lambda_1e-16_ohm_m2": {"along a": 11.8, "along c": 6.98, "mean": 9.6}, "ballistic_conductance_1e15_S_m2": {"(0001)": 0.927, "(10-10)": 0.666, "(11-20)": 0.681, "(10-11)": 0.842, "mean over all planes": 0.781}, "area_of_both_spins_per_A2": 31.9, "mean_speed_1e5_m_s": 5.14, "states_per_eV_and_atom": 0.535}, "TASK": {"rho_lambda_1e-16_ohm_m2": {"along a": 12.3, "along c": 6.87, "mean": 9.75}, "ballistic_conductance_1e15_S_m2": {"(0001)": 0.934, "(10-10)": 0.644, "(11-20)": 0.661, "(10-11)": 0.832, "mean over all planes": 0.769}, "area_of_both_spins_per_A2": 31.3, "mean_speed_1e5_m_s": 5.32, "states_per_eV_and_atom": 0.509}, "HSE06": {"rho_lambda_1e-16_ohm_m2": {"along a": 12.0, "along c": 7.12, "mean": 9.76}, "ballistic_conductance_1e15_S_m2": {"(0001)": 0.911, "(10-10)": 0.656, "(11-20)": 0.671, "(10-11)": 0.827, "mean over all planes": 0.768}, "area_of_both_spins_per_A2": 31.3, "mean_speed_1e5_m_s": 5.79, "states_per_eV_and_atom": 0.465}}, "mean_rho_lambda": {"range_across_methods_as_percent_of_their_mean": 3.7, "over_copper's_in_the_same_functional": {"r²SCAN": 1.48, "PBEsol": 1.5, "RPBE": 1.44, "r²SCAN with spin–orbit coupling": 1.48, "LAK": 1.46, "TASK": 1.48, "HSE06": 1.48}}, "sheets_in_r²SCAN_at_0_K_with_at_least_1_percent_of_the_area": [{"copies": 1, "form": "open", "percent_of_the_area": 44.0, "mean_speed_1e5_m_s": 4.81}, {"copies": 1, "form": "open", "percent_of_the_area": 41.0, "mean_speed_1e5_m_s": 4.7}, {"copies": 1, "form": "closed, around holes", "percent_of_the_area": 8.8, "mean_speed_1e5_m_s": 4.56}, {"copies": 1, "form": "closed, around holes", "percent_of_the_area": 6.4, "mean_speed_1e5_m_s": 6.6}], "percent_of_the_projected_states_within_0.1_eV_of_the_Fermi_level_in_r²SCAN": {"Zr s": 1, "Zr p": 3, "Zr d": 72, "Be s": 2, "Be p": 21}, "notes_on_the_results": {"doubts": ["Its lattice has imaginary harmonic phonons at 295 K in r²SCAN, PBEsol, RPBE and r²SCAN with spin–orbit coupling, of up to 43i meV. Whether the real crystal keeps this structure wasn't calculated.", "In HSE06 the program warned of a possible lower state, with a gap or unpaired spins, though true metals can get that warning too. A search of the primitive cell found none."]}, "run_times": ["r²SCAN relaxation of the crystal, with a search for lower electronic states, in the DFT code (3 atoms): 19 s on 32 vCPUs (AMD EPYC).", "PBEsol relaxation of the crystal, with a search for lower electronic states, in the DFT code (3 atoms): 21 s on 32 vCPUs (Intel Xeon).", "RPBE relaxation of the crystal, with a search for lower electronic states, in the DFT code (3 atoms): 20 s on 32 vCPUs (Intel Xeon).", "r²SCAN Fermi surface, in the DFT code (3 atoms): 9 s on 16 vCPUs (Intel Xeon 6975P-C).", "PBEsol Fermi surface, in the DFT code (3 atoms): 7 s on 16 vCPUs (Intel Xeon 6975P-C).", "RPBE Fermi surface, in the DFT code (3 atoms): 9 s on 16 vCPUs (Intel Xeon).", "r²SCAN with spin–orbit coupling Fermi surface, in the DFT code (3 atoms): 31 s on 16 vCPUs (Intel Xeon).", "LAK Fermi surface, in the DFT code (3 atoms): 8 s on 16 vCPUs (Intel Xeon 6975P-C).", "TASK Fermi surface, in the DFT code (3 atoms): 8 s on 16 vCPUs (Intel Xeon).", "HSE06 Fermi surface, in the DFT code (3 atoms): 15 s on 16 vCPUs (AMD EPYC 9755).", "HSE06 Fermi surface after a search for lower electronic states, in the DFT code (3 atoms): 43 s on 16 vCPUs (AMD EPYC 9755)."]}